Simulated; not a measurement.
{"material": "Al3Ta", "structure_type": "D022", "space_group": "I4/mmm (139)", "method": "Plane-wave PAW DFT, on a perfect, fully ordered crystal. r²SCAN, PBEsol and RPBE each relaxed it at 0 K within its space group, and searched its primitive cell for a lower electronic or magnetic state. Each keeps its own lattice. The main method is r²SCAN, whose lattice and moments any further method takes, with no such search. Spin–orbit coupling is left out unless it's named. The values are thermal means at 295 K over the interpolated bands' Fermi surface, of both spins. ρλ is the resistivity times the mean free path if every state has the same path, and at equal specularity and reflection a lower one usually means that walls and grain boundaries cost less. Its mean is that of the mean conductivity. The ballistic conductance is per area of the named plane. Sheets are counted in the double-zone scheme where the space group sticks bands together. These values have no lab check of their own.", "conventional_cell_by_method": {"r²SCAN": {"a_A": 3.8353, "c_A": 8.5044}, "PBEsol": {"a_A": 3.8278, "c_A": 8.5004}, "RPBE": {"a_A": 3.8829, "c_A": 8.6138}}, "primitive_cell_in_r²SCAN": {"vectors_A": [[-1.9176, 1.9176, 4.2522], [1.9176, -1.9176, 4.2522], [1.9176, 1.9176, -4.2522]], "fractional_sites": [["Ta", 0.0, 0.0, 0.0], ["Al", 0.5, 0.5, 0.0], ["Al", 0.25, 0.75, 0.5], ["Al", 0.75, 0.25, 0.5]]}, "by_method": {"r²SCAN": {"rho_lambda_1e-16_ohm_m2": {"along a": 65.5, "along c": 48.5, "mean": 58.6}, "ballistic_conductance_1e15_S_m2": {"(001)": 0.134, "(100)": 0.118, "(110)": 0.115, "(101)": 0.126, "(111)": 0.12, "mean over all planes": 0.128}, "area_of_both_spins_per_A2": 5.21, "mean_speed_1e5_m_s": 4.58, "states_per_eV_and_atom": 0.18}, "PBEsol": {"rho_lambda_1e-16_ohm_m2": {"along a": 60.9, "along c": 43.5, "mean": 53.8}, "ballistic_conductance_1e15_S_m2": {"(001)": 0.148, "(100)": 0.128, "(110)": 0.124, "(101)": 0.137, "(111)": 0.13, "mean over all planes": 0.14}, "area_of_both_spins_per_A2": 5.69, "mean_speed_1e5_m_s": 4.48, "states_per_eV_and_atom": 0.198}, "RPBE": {"rho_lambda_1e-16_ohm_m2": {"along a": 61.2, "along c": 43.5, "mean": 53.9}, "ballistic_conductance_1e15_S_m2": {"(001)": 0.149, "(100)": 0.127, "(110)": 0.124, "(101)": 0.136, "(111)": 0.13, "mean over all planes": 0.139}, "area_of_both_spins_per_A2": 5.68, "mean_speed_1e5_m_s": 4.34, "states_per_eV_and_atom": 0.212}, "r²SCAN with spin–orbit coupling": {"rho_lambda_1e-16_ohm_m2": {"along a": 78.3, "along c": 73.1, "mean": 76.5}, "ballistic_conductance_1e15_S_m2": {"(001)": 0.0918, "(100)": 0.0958, "(110)": 0.0927, "(101)": 0.0989, "(111)": 0.0953, "mean over all planes": 0.0981}, "area_of_both_spins_per_A2": 4.0, "mean_speed_1e5_m_s": 3.81, "states_per_eV_and_atom": 0.162}, "LAK": {"rho_lambda_1e-16_ohm_m2": {"along a": 60.6, "along c": 44.4, "mean": 54.0}, "ballistic_conductance_1e15_S_m2": {"(001)": 0.147, "(100)": 0.128, "(110)": 0.125, "(101)": 0.136, "(111)": 0.13, "mean over all planes": 0.139}, "area_of_both_spins_per_A2": 5.66, "mean_speed_1e5_m_s": 4.6, "states_per_eV_and_atom": 0.193}, "TASK": {"rho_lambda_1e-16_ohm_m2": {"along a": 69.1, "along c": 54.8, "mean": 63.5}, "ballistic_conductance_1e15_S_m2": {"(001)": 0.12, "(100)": 0.111, "(110)": 0.108, "(101)": 0.117, "(111)": 0.113, "mean over all planes": 0.118}, "area_of_both_spins_per_A2": 4.81, "mean_speed_1e5_m_s": 4.92, "states_per_eV_and_atom": 0.157}, "HSE06": {"rho_lambda_1e-16_ohm_m2": {"along a": 73.3, "along c": 68.9, "mean": 71.7}, "ballistic_conductance_1e15_S_m2": {"(001)": 0.097, "(100)": 0.102, "(110)": 0.0998, "(101)": 0.105, "(111)": 0.102, "mean over all planes": 0.105}, "area_of_both_spins_per_A2": 4.26, "mean_speed_1e5_m_s": 5.69, "states_per_eV_and_atom": 0.116}}, "mean_rho_lambda": {"range_across_methods_as_percent_of_their_mean": 37.0, "over_copper's_in_the_same_functional": {"r²SCAN": 8.92, "PBEsol": 8.24, "RPBE": 7.78, "r²SCAN with spin–orbit coupling": 11.6, "LAK": 8.2, "TASK": 9.67, "HSE06": 10.9}}, "sheets_in_r²SCAN_at_0_K_with_at_least_1_percent_of_the_area": [{"copies": 1, "form": "closed, around electrons", "percent_of_the_area": 41.0, "mean_speed_1e5_m_s": 4.83}, {"copies": 1, "form": "closed, around holes", "percent_of_the_area": 32.0, "mean_speed_1e5_m_s": 4.64}, {"copies": 4, "form": "closed, around holes", "percent_of_the_area": 22.0, "mean_speed_1e5_m_s": 1.97}, {"copies": 2, "form": "closed, around electrons", "percent_of_the_area": 4.1, "mean_speed_1e5_m_s": 5.31}], "percent_of_the_projected_states_within_0.1_eV_of_the_Fermi_level_in_r²SCAN": {"Ta s": 1, "Ta d": 81, "Al p": 13, "Al d": 4}, "run_times": ["r²SCAN relaxation of the crystal, with a search for lower electronic states, in the DFT code (4 atoms): 197 s on 16 vCPUs (AMD EPYC).", "PBEsol relaxation of the crystal, with a search for lower electronic states, in the DFT code (4 atoms): 110 s on 32 vCPUs (AMD EPYC).", "RPBE relaxation of the crystal, with a search for lower electronic states, in the DFT code (4 atoms): 129 s on 32 vCPUs (AMD EPYC).", "r²SCAN Fermi surface, in the DFT code (4 atoms): 32 s on 16 vCPUs (AMD EPYC).", "PBEsol Fermi surface, in the DFT code (4 atoms): 15 s on 16 vCPUs (AMD EPYC).", "RPBE Fermi surface, in the DFT code (4 atoms): 12 s on 16 vCPUs (AMD EPYC).", "r²SCAN with spin–orbit coupling Fermi surface, in the DFT code (4 atoms): 26 s on 16 vCPUs (AMD EPYC).", "LAK Fermi surface, in the DFT code (4 atoms): 22 s on 16 vCPUs (AMD EPYC).", "TASK Fermi surface, in the DFT code (4 atoms): 21 s on 16 vCPUs (AMD EPYC).", "HSE06 Fermi surface, in the DFT code (4 atoms): 20 s on 16 vCPUs (AMD EPYC)."]}